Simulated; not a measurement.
{"series": "Selective deposition: MoCl₅ [molybdenum pentachloride] on a layer of each inhibitor on Ru(0001), with a quarter layer of O in hcp hollows (2×2)", "what_changes": "the inhibitor", "about": "These values are gathered from the members' own records, and the series may have further members that aren't given here. A pair of members is compared in the methods that have both. The methods disagree on it if two put it in opposite orders, each by more than any stated margin, and it's otherwise too close to tell if one is within that margin. Signs are counted likewise. A percentage is null where the mean size is within the margin. Agreement between methods doesn't show that they're right.", "quantities": [{"quantity": "the whole precursor's adsorption energy on the full layer, in eV", "methods_and_checks": ["Plane-wave PAW DFT on slabs in the DFT code. Learned potentials proposed the structures, r²SCAN+rVV10 converged them, and any other method is a single point on those. Energies have no zero-point terms. Each member has the fastest of its searched reactions, by transition-state theory at 250 °C and 10 Pa, so the sort can change along the series. A product can fall back until its by-product leaves, or until a further step uses it up, which is assumed to take a second. An H atom that splits off an arriving molecule on a metal is assumed not to return. The layer is one packing in a small periodic cell, on an ideal slab, and a missing molecule repeats in every cell. A real layer has a range of gaps, and boundaries and dirt, and can spread aside to make room. A co-reactant can also change it, as by hydrolysing a silane's remaining ligands. So these numbers don't say whether a real film grows. No barrier in a layer has been checked against a measurement. Forty cases on layers were searched again, from another seed and with twice the effort. In r²SCAN+rVV10, 76 bound states moved by 0.06 eV on average (5% of the binding), and three were lower by 0.2 to 0.9 eV. 126 reactions' tops moved by 0.15 eV (13% of their mean distance from the gas's level): 12 were lower by 0.2 to 1.3 eV, and 14 higher by 0.2 to 1.0. So the fastest rate at 250 °C moved over a hundredfold on 17 of 75 faces. Both searches share their potentials and their rules for sites, and can miss the same path. These are calculated steps on ideal slabs, and no forecast of whether or where a film grows, even where the methods agree. A rule that we built on such steps called 22 of 50 published cases of selective deposition rightly (44%), where always saying “no selectivity” gets 25."], "members": [{"member": "BuSH [butanethiol]", "note": "It's held by a transfer of charge, with no bond, and so this depends on its coverage.", "r²SCAN+rVV10": -1.41, "rev-vdW-DF2": -1.04, "optB88-vdW": -1.27}, {"member": "SiMe₃(NMe₂) [(dimethylamino)trimethylsilane]", "r²SCAN+rVV10": -4.31, "rev-vdW-DF2": -3.52, "optB88-vdW": -3.55}, {"member": "aniline", "note": "It's held by a transfer of charge, with no bond, and so this depends on its coverage.", "r²SCAN+rVV10": -1.67, "rev-vdW-DF2": -1.29, "optB88-vdW": -1.56}], "agreement": {"margin": 0.1, "all methods": {"on_each_member's_sign": {"agree": 3, "disagree": 0}, "on_each_pair's_order": {"agree": 3, "disagree": 0}}, "rev-vdW-DF2 against r²SCAN+rVV10": {"on_each_member's_sign": {"agree": 3, "disagree": 0}, "on_each_pair's_order": {"agree": 3, "disagree": 0}, "mean_difference": 0.513, "mean_absolute_difference_as_percent_of_the_mean_size": 20.8, "mean_absolute_difference_in_changes_between_members_as_percent_of_their_mean_size": 14.5}, "optB88-vdW against r²SCAN+rVV10": {"on_each_member's_sign": {"agree": 3, "disagree": 0}, "on_each_pair's_order": {"agree": 3, "disagree": 0}, "mean_difference": 0.337, "mean_absolute_difference_as_percent_of_the_mean_size": 13.7, "mean_absolute_difference_in_changes_between_members_as_percent_of_their_mean_size": 22.4}}}, {"quantity": "the energy of the fastest reaction's top on the full layer, from the reactants, in eV", "methods_and_checks": ["Plane-wave PAW DFT on slabs in the DFT code. Learned potentials proposed the structures, r²SCAN+rVV10 converged them, and any other method is a single point on those. Energies have no zero-point terms. Each member has the fastest of its searched reactions, by transition-state theory at 250 °C and 10 Pa, so the sort can change along the series. A product can fall back until its by-product leaves, or until a further step uses it up, which is assumed to take a second. An H atom that splits off an arriving molecule on a metal is assumed not to return. The layer is one packing in a small periodic cell, on an ideal slab, and a missing molecule repeats in every cell. A real layer has a range of gaps, and boundaries and dirt, and can spread aside to make room. A co-reactant can also change it, as by hydrolysing a silane's remaining ligands. So these numbers don't say whether a real film grows. No barrier in a layer has been checked against a measurement. Forty cases on layers were searched again, from another seed and with twice the effort. In r²SCAN+rVV10, 76 bound states moved by 0.06 eV on average (5% of the binding), and three were lower by 0.2 to 0.9 eV. 126 reactions' tops moved by 0.15 eV (13% of their mean distance from the gas's level): 12 were lower by 0.2 to 1.3 eV, and 14 higher by 0.2 to 1.0. So the fastest rate at 250 °C moved over a hundredfold on 17 of 75 faces. Both searches share their potentials and their rules for sites, and can miss the same path. These are calculated steps on ideal slabs, and no forecast of whether or where a film grows, even where the methods agree. A rule that we built on such steps called 22 of 50 published cases of selective deposition rightly (44%), where always saying “no selectivity” gets 25."], "members": [{"member": "BuSH [butanethiol]", "note": "[C₄H₉S]* + MoCl₅ → Cl* + [C₄H₉S]MoCl₄, where the inhibitor's group is in square brackets. Its top is a constrained structure, and no saddle.", "r²SCAN+rVV10": 0.91, "rev-vdW-DF2": 1.84, "optB88-vdW": 1.76}, {"member": "SiMe₃(NMe₂) [(dimethylamino)trimethylsilane]", "note": "MoCl₅ → MoCl₄* + Cl*. Somewhere on its path inhibitors have moved across the face, with no barrier calculated for that.", "r²SCAN+rVV10": -3.91, "rev-vdW-DF2": -3.13, "optB88-vdW": -3.15}, {"member": "aniline", "note": "MoCl₅ → MoCl₄* + Cl*. Its top is a constrained structure, and no saddle.", "r²SCAN+rVV10": -1.04, "rev-vdW-DF2": -0.55, "optB88-vdW": -0.81}], "agreement": {"margin": 0.1, "all methods": {"on_each_member's_sign": {"agree": 3, "disagree": 0}, "on_each_pair's_order": {"agree": 3, "disagree": 0}}, "rev-vdW-DF2 against r²SCAN+rVV10": {"on_each_member's_sign": {"agree": 3, "disagree": 0}, "on_each_pair's_order": {"agree": 3, "disagree": 0}, "mean_difference": 0.733, "mean_absolute_difference_as_percent_of_the_mean_size": 37.5, "mean_absolute_difference_in_changes_between_members_as_percent_of_their_mean_size": 9.1}, "optB88-vdW against r²SCAN+rVV10": {"on_each_member's_sign": {"agree": 3, "disagree": 0}, "on_each_pair's_order": {"agree": 3, "disagree": 0}, "mean_difference": 0.613, "mean_absolute_difference_as_percent_of_the_mean_size": 31.4, "mean_absolute_difference_in_changes_between_members_as_percent_of_their_mean_size": 12.9}}}, {"quantity": "the whole precursor's adsorption energy on the layer with one molecule missing, in eV", "methods_and_checks": ["Plane-wave PAW DFT on slabs in the DFT code. Learned potentials proposed the structures, r²SCAN+rVV10 converged them, and any other method is a single point on those. Energies have no zero-point terms. Each member has the fastest of its searched reactions, by transition-state theory at 250 °C and 10 Pa, so the sort can change along the series. A product can fall back until its by-product leaves, or until a further step uses it up, which is assumed to take a second. An H atom that splits off an arriving molecule on a metal is assumed not to return. The layer is one packing in a small periodic cell, on an ideal slab, and a missing molecule repeats in every cell. A real layer has a range of gaps, and boundaries and dirt, and can spread aside to make room. A co-reactant can also change it, as by hydrolysing a silane's remaining ligands. So these numbers don't say whether a real film grows. No barrier in a layer has been checked against a measurement. Forty cases on layers were searched again, from another seed and with twice the effort. In r²SCAN+rVV10, 76 bound states moved by 0.06 eV on average (5% of the binding), and three were lower by 0.2 to 0.9 eV. 126 reactions' tops moved by 0.15 eV (13% of their mean distance from the gas's level): 12 were lower by 0.2 to 1.3 eV, and 14 higher by 0.2 to 1.0. So the fastest rate at 250 °C moved over a hundredfold on 17 of 75 faces. Both searches share their potentials and their rules for sites, and can miss the same path. These are calculated steps on ideal slabs, and no forecast of whether or where a film grows, even where the methods agree. A rule that we built on such steps called 22 of 50 published cases of selective deposition rightly (44%), where always saying “no selectivity” gets 25."], "members": [{"member": "BuSH [butanethiol]", "note": "It's held by a transfer of charge, with no bond, and so this depends on its coverage.", "r²SCAN+rVV10": -1.66, "rev-vdW-DF2": -1.22, "optB88-vdW": -1.47}, {"member": "SiMe₃(NMe₂) [(dimethylamino)trimethylsilane]", "r²SCAN+rVV10": -4.69, "rev-vdW-DF2": -3.92, "optB88-vdW": -3.97}, {"member": "aniline", "r²SCAN+rVV10": -3.7, "rev-vdW-DF2": -2.88, "optB88-vdW": -3.08}], "agreement": {"margin": 0.1, "all methods": {"on_each_member's_sign": {"agree": 3, "disagree": 0}, "on_each_pair's_order": {"agree": 3, "disagree": 0}}, "rev-vdW-DF2 against r²SCAN+rVV10": {"on_each_member's_sign": {"agree": 3, "disagree": 0}, "on_each_pair's_order": {"agree": 3, "disagree": 0}, "mean_difference": 0.677, "mean_absolute_difference_as_percent_of_the_mean_size": 20.2, "mean_absolute_difference_in_changes_between_members_as_percent_of_their_mean_size": 12.5}, "optB88-vdW against r²SCAN+rVV10": {"on_each_member's_sign": {"agree": 3, "disagree": 0}, "on_each_pair's_order": {"agree": 3, "disagree": 0}, "mean_difference": 0.51, "mean_absolute_difference_as_percent_of_the_mean_size": 15.2, "mean_absolute_difference_in_changes_between_members_as_percent_of_their_mean_size": 17.5}}}, {"quantity": "the energy of the fastest reaction's top on the layer with one molecule missing, from the reactants, in eV", "methods_and_checks": ["Plane-wave PAW DFT on slabs in the DFT code. Learned potentials proposed the structures, r²SCAN+rVV10 converged them, and any other method is a single point on those. Energies have no zero-point terms. Each member has the fastest of its searched reactions, by transition-state theory at 250 °C and 10 Pa, so the sort can change along the series. A product can fall back until its by-product leaves, or until a further step uses it up, which is assumed to take a second. An H atom that splits off an arriving molecule on a metal is assumed not to return. The layer is one packing in a small periodic cell, on an ideal slab, and a missing molecule repeats in every cell. A real layer has a range of gaps, and boundaries and dirt, and can spread aside to make room. A co-reactant can also change it, as by hydrolysing a silane's remaining ligands. So these numbers don't say whether a real film grows. No barrier in a layer has been checked against a measurement. Forty cases on layers were searched again, from another seed and with twice the effort. In r²SCAN+rVV10, 76 bound states moved by 0.06 eV on average (5% of the binding), and three were lower by 0.2 to 0.9 eV. 126 reactions' tops moved by 0.15 eV (13% of their mean distance from the gas's level): 12 were lower by 0.2 to 1.3 eV, and 14 higher by 0.2 to 1.0. So the fastest rate at 250 °C moved over a hundredfold on 17 of 75 faces. Both searches share their potentials and their rules for sites, and can miss the same path. These are calculated steps on ideal slabs, and no forecast of whether or where a film grows, even where the methods agree. A rule that we built on such steps called 22 of 50 published cases of selective deposition rightly (44%), where always saying “no selectivity” gets 25."], "members": [{"member": "BuSH [butanethiol]", "note": "[C₄H₉S]* + MoCl₅ → Cl* + [C₄H₉S]MoCl₄*, where the inhibitor's group is in square brackets. Its top is a constrained structure, and no saddle.", "r²SCAN+rVV10": -0.8, "rev-vdW-DF2": 0.25, "optB88-vdW": 0.21}, {"member": "SiMe₃(NMe₂) [(dimethylamino)trimethylsilane]", "note": "MoCl₅ → MoCl₄* + Cl*. Somewhere on its path other bonds changed too, or an inhibitor was pushed up.", "r²SCAN+rVV10": -4.26, "rev-vdW-DF2": -3.58, "optB88-vdW": -3.54}, {"member": "aniline", "note": "MoCl₅ → MoCl₄* + Cl*.", "r²SCAN+rVV10": -2.79, "rev-vdW-DF2": -2.14, "optB88-vdW": -2.4}], "agreement": {"margin": 0.1, "all methods": {"on_each_member's_sign": {"agree": 2, "disagree": 1}, "on_each_pair's_order": {"agree": 3, "disagree": 0}}, "rev-vdW-DF2 against r²SCAN+rVV10": {"on_each_member's_sign": {"agree": 2, "disagree": 1}, "on_each_pair's_order": {"agree": 3, "disagree": 0}, "mean_difference": 0.793, "mean_absolute_difference_as_percent_of_the_mean_size": 30.3, "mean_absolute_difference_in_changes_between_members_as_percent_of_their_mean_size": 11.6}, "optB88-vdW against r²SCAN+rVV10": {"on_each_member's_sign": {"agree": 2, "disagree": 1}, "on_each_pair's_order": {"agree": 3, "disagree": 0}, "mean_difference": 0.707, "mean_absolute_difference_as_percent_of_the_mean_size": 27.0, "mean_absolute_difference_in_changes_between_members_as_percent_of_their_mean_size": 17.9}}}]}